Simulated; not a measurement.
{"formula": "Cr2GeSe4", "space_group": "Pnma", "property": "magnetic ground state among collinear orders", "method": {"name": "r²SCAN", "program": "dft", "known_error": "On metals of V to Ni other than oxides and halides in our tests, it told rightly whether a magnet has a net moment or is an antiferromagnet in 82 of 96, made strong magnets' net moments 14% too large on average, and gave moments to 13 of 22 that have no magnetic order. Its competing phases and elements may have used any of our builds. Put on one zero, their energies agreed within 0.13 meV per atom in nine of ten, but about one magnetic run in fifty ended in another state."}, "notes": ["The moments are spins alone, and a site's is that within a sphere whose radius is about 0.4 of its atom's shortest bond.", "A label such as Cr1 counts that element's sites, in the structure's order.", "The polarisation is averaged over about 0.1 eV.", "Moments that are too large can reverse the polarisation's sign, as they do in iron.", "In our tests r²SCAN made most magnetic metals' net moments too large, a few by over half. A weak moment can be several times too large, and even a large one may not be real.", "Without a U, r²SCAN can turn an insulating sulfide or selenide with moments into a metal, as r²SCAN did GaV₄S₈ in our tests, though most such metals had no gap in HSE06 either."], "caution": "Some of these results are doubtful; see the notes after them.", "values": {"magnetic_order": "ferromagnetic", "kind_of_order_is_decided_in_this_method": true, "net_moment_μB_per_formula_unit": 6.01, "magnetisation_T": 0.45, "site_moments_μB": {"Cr1": 2.93, "Cr2": 3.35, "Ge": -0.07, "Se1": -0.12, "Se2": -0.21, "Se3": -0.16}, "spin_polarisation_at_fermi_level_percent": 92, "list_of_orders": [{"order": "parallel spins", "energy_meV_per_magnetic_atom": 0}, {"order": "spins opposed in none of the Cr1–Cr1 pairs at 3.73 Å, half of the Cr1–Cr2 pairs at 3.82 Å, half at 4.72 Å, half at 4.86 Å, none of the Cr2–Cr2 pairs at 4.99 Å and all at 6.97 Å", "energy_meV_per_magnetic_atom": 64}, {"order": "spins opposed in none of the Cr1–Cr1 pairs at 3.73 Å, none of the Cr1–Cr2 pairs at 3.82 Å, half at 4.72 Å, half at 4.86 Å, half of the Cr2–Cr2 pairs at 4.99 Å and all at 6.97 Å", "energy_meV_per_magnetic_atom": 68}, {"order": "spins opposed in all of the Cr1–Cr1 pairs at 3.73 Å, half of the Cr1–Cr2 pairs at 3.82 Å, half at 4.72 Å, half at 4.86 Å, none of the Cr2–Cr2 pairs at 4.99 Å and none at 6.97 Å", "energy_meV_per_magnetic_atom": 84}]}, "structure": {"cell": {"a": 12.556, "b": 7.452, "c": 6.584}, "sites": [["Cr", "4a", 0, 0, 0], ["Cr", "4c", 0.2343, 0.25, 0.4845], ["Ge", "4c", 0.3911, 0.25, 0.9086], ["Se", "4c", 0.0703, 0.25, 0.7505], ["Se", "4c", 0.4146, 0.25, 0.3155], ["Se", "8d", 0.175, 0.0104, 0.2038]], "relaxed_in": "r²SCAN", "starting_structure": "a guess, made by putting other elements into another crystal's structure, and relaxing or resizing it with learned potentials"}, "ground_state": {"method": "r²SCAN", "program": "dft", "energy_above_hull_meV_per_atom": 118}, "notes_on_the_results": {"notes": ["By their coarse meshes of k-points, the list's energies can be several meV off.", "This is the lowest state found from 16 collinear starts. The list's distances and energies, per Cr, are from rougher runs with fewer k-points, on the structure relaxed from parallel spins. With the two compared states relaxed and with the full k-points, the best other state lies 55 meV per Cr higher. The list leaves out further states, from +88 up.", "The minority spin has a gap of 1.19 eV, with the Fermi level within 0.05 eV of its lower edge."]}}